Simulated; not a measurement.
{"material": "P4/mmm TiAlN₂(001) [rock salt (100)] on Pm-3m Sr₃BiN(110)", "family": "metals on semiconductors and insulators", "design": {"substrate": "Sr3BiN", "film": "TiAlN2", "fit": 1}, "method": "One abrupt interface between two stoichiometric slabs in vacuum, at 0 K, with the film strained to the substrate. Indices are on the axes of each space group's standard setting. Each crystal was relaxed beforehand in r²SCAN+rVV10 in VASP. The learned potential PET-MAD ranked its faces and endings, and with D3 chose the arrangement, and but for magnetic metals and some other magnets set the film's thinning and inner displacements and each slab's far face, which DFT holds as they are. r²SCAN+rVV10 in our DFT code (PAW, 480 eV, dipole correction) relaxed up to 6 Å on each side of the interface, and the same atoms of each slab alone, for up to three pairs of endings. The values are those of the pair with the highest work of separation less the cost of its two cuts, which is the potential's less what the bare slabs gain in DFT. Band edges are those of the unstrained bulk crystals in HSE06, plus any spin–orbit shift, lined up by the atoms' potentials in each slab's middle, and followed to the interface along any field there. The spin–orbit shifts of Sr₃BiN are HSE06's own, on that build. They're how far the whole zone's edges move, against the mean potential, when the coupling is turned on.", "check_against_measurements": {"summary": "The barriers were compared with published measurements on 249 pairs, whatever face was measured and with a pair's two barriers related by its measured gap, and were 0.45 eV off for electrons and 0.53 for holes (root mean square), with the largest misses on wide gaps. Their differences between two substrates under one metal beat predicting none, though for electrons only narrowly without the gaps of over 5 eV, but those between two metals on one substrate didn't: they were 0.44 eV off against 0.38, though 70% of those measured at 0.2 eV or more had the right sign. The works were compared with those of 62 pairs, mostly from liquid drops on ceramics or glass and then raised by 28% (the median by which the solid metals' calculated surface energies exceed their liquids' measured surface tensions), and were 0.76 J/m² too high on average, most of all on nitrides, SiC and diamond, and their differences were worse than predicting none (1.04 against 0.54 J/m²). The dipole is unchecked. Where two metals' barriers were calculated to differ by 0.65 eV or more, the measured difference was typically a third of that, so a ranking of metals is the calculation's, and may not hold in real contacts. The 25 electron barriers that were calculated at 0.6 eV or less, with 1.5 eV or more for holes, were 0.5 eV too low on average. About a fifth of the library was added after this comparison: most of its magnets, ordered alloys and semimetals, every crystal of over 24 atoms, and those with Pr, Nd or a noble gas. Eleven electron barriers with those metals, seven of them Cr's, were then 0.77 eV off, or 0.43 without Cr on BN, which was 2.2 eV too low. Three more were stopped unfinished.", "properties": {"electron barrier": {"bar": "missed, with an error in a change of substrate of 0.63 eV, against a bar of 0.40 and 1.31 for predicting no change", "least_change_taken_as_resolved": "0.65 eV"}, "hole barrier": {"bar": "missed, with an error in a change of substrate of 0.80 eV, against a bar of 0.40 and 1.71 for predicting no change", "least_change_taken_as_resolved": "0.8 eV"}}, "failed": {"a barrier's change between two metals on one substrate": "an error of 0.44 eV, against a bar of 0.40 and 0.38 for predicting no change", "work of separation": "an error in a change of 1.04 J/m², against a bar of 0.45 and 0.54 for predicting no change"}}, "known_limit": "Against measurements of liquid metals on crystals with a gap, this method's works of separation did worse than predicting no change. They are those of ideal, clean faces, and can be many times the measured ones, above all on diamond, SiC and nitrides.", "warnings": ["Under this face, TiAlN₂'s ordered cell has planes with unlike shares of Al and Ti, where a random alloy's are alike. So its bare levels and the values belong to this ordering and ending, and needn't be the alloy's.", "TiAlN₂ is a small ordered cell, which stands for a crystal whose mixed atoms are usually disordered.", "Nothing tests how far the two crystals would react in time, or whether this interface could be grown. Other faces, endings or oxygen contents can give very different values."], "caution": "Some of these results are doubtful; see the notes after them.", "substrate": {"formula": "Sr3BiN", "space_group": "Pm-3m", "lattice_lengths_A": [5.209, 5.209, 5.209], "face": "(110)", "cells_in_the_ending": 1, "outer_planes_before_relaxing": "Sr, SrBiN at 1.8 Å (the cut goes through a plane of Sr₂, and leaves it partly filled, with Sr)", "on_the_relaxed_bare_face": "each element's outermost atom lies at a depth of 0.0 Å for Sr, 1.4 Å for N and 1.5 Å for Bi", "hse06_gap_eV": 0.58, "r2scan_rvv10_gap_without_spin_orbit_coupling_eV": 0.55, "spin_orbit_coupling_included": true, "bare_ionisation_energy_eV": 1.77, "bare_electron_affinity_eV": 1.19}, "film": {"formula": "TiAlN2", "space_group": "P4/mmm", "lattice_lengths_A": [2.923, 2.923, 4.207], "face": "(001)", "cells_in_the_ending": 1, "outer_planes_before_relaxing": "TiN, AlN at 2.1 Å", "on_the_relaxed_bare_face": "each element's outermost atom lies at a depth of 0.0 Å for N, 0.0 Å for Ti and 2.1 Å for Al", "note": "The lattice lengths are the unstrained crystal's, and the bare levels the strained film's.", "bare_work_function_eV": 1.68}, "fit": "9 cells of TiAlN₂(001) on 2 of Sr₃BiN(110), with [1-30] along [1-11], in 76.7 Å² and 168 atoms; the film is strained by +2.9% and −3.0% in the plane and +0.2% along its normal", "values": {"electron_barrier_eV": 0.45, "hole_barrier_eV": 0.13, "work_of_separation_J_per_m2": 0.59, "shortest_distance_across_A": 2.65, "interface_dipole_eV": 0.04}, "standard_errors": {}, "definitions": {"electron_barrier_eV": "The substrate's conduction edge less the Fermi level.", "hole_barrier_eV": "The Fermi level less the substrate's valence edge.", "work_of_separation_J_per_m2": "The energy to part the interface into two relaxed slabs, with the film still strained.", "shortest_distance_across_A": "The shortest distance between an atom of the substrate and one of the film.", "interface_dipole_eV": "How far joining raises the film's levels against the substrate's, from where a common vacuum level puts them."}, "search": ["the learned potential PET-MAD, with D3's dispersion, relaxed 32 placings of 2 pairs of endings, and has a work of separation of 0.57 J/m² for this one", "Sr₃BiN ends, before relaxing and in one cell of its face, in Sr, SrBiN at 1.8 Å (the cut goes through a plane of Sr₂, and leaves it partly filled, with Sr)", "TiAlN₂ ends, before relaxing and in one cell of its face, in TiN, AlN at 2.1 Å", "TiAlN₂'s indices are on its ordered cell's axes, and its (001) is the (100) face of its parent rock salt"], "other_endings": null, "bonding": "shortest distance across 2.65 Å (N–Sr, the film's atom first); contacts within 1.17 times their covalent radii and 0.7 Å of both atoms' shortest: N–Sr 3.9 per nm² at 2.65–3.02 Å, Ti–Sr 9.1 per nm² at 2.95–3.99 Å", "structure": {"cell_A": [[5.209, 7.367, 0.0], [-5.209, 7.367, 0.0], [0.0, 0.0, 48.0]], "symbols": "Sr Sr Bi N Sr Sr Sr Bi N Sr Sr Sr Bi N Sr Sr Sr Bi N Sr Sr Sr Bi N Sr Sr Sr Bi N Sr Sr Sr Bi N Sr Sr Sr Bi N Sr Sr Sr Bi N Sr Sr Sr Bi N Sr Sr Sr Bi N Sr Sr Sr Bi N Sr Al N Ti N Al N Ti N Al N Ti N Al N Ti N Al N Ti N Al N Ti N Al N Ti N Al N Ti N Al N Ti N Al N Ti N Al N Ti N Al N Ti N Al N Ti N Al N Ti N Al N Ti N Al N Ti N Al N Ti N Al N Ti N Al N Ti N Al N Ti N Al N Ti N Al N Ti N Al N Ti N Al N Ti N Al N Ti N Al N Ti N Al N Ti N", "substrate_atoms": 60, "positions_from_the_learned_potential_A": [[-2.6, 9.46, 6.96], [0.0, 14.51, 8.29], [0.0, 3.57, 8.49], [-2.61, 7.58, 8.36], [2.61, 5.4, 10.02], [-2.6, 9.08, 10.37], [0.0, 3.68, 12.05], [0.0, 0.0, 12.05], [2.6, 3.68, 12.05], [-2.6, 9.21, 13.89], [2.6, 5.53, 13.89], [0.0, 0.0, 15.73], [0.0, 3.68, 15.73], [-2.6, 7.37, 15.73], [2.6, 5.53, 17.57], [-2.6, 9.21, 17.57], [0.0, 3.68, 19.42], [0.0, 0.0, 19.42], [2.6, 3.68, 19.42], [-2.6, 9.21, 21.26], [2.6, 5.53, 21.26], [-0.0, 0.04, 23.12], [-0.01, 3.63, 23.08], [-2.61, 7.35, 23.07], [2.59, 5.35, 24.74], [-2.6, 9.11, 25.13], [-0.05, 3.4, 27.04], [5.16, 7.31, 26.66], [2.61, 3.83, 26.75], [2.58, 5.79, 28.01], [2.6, 9.46, 6.96], [0.0, 7.15, 8.29], [0.0, 10.94, 8.49], [2.6, 7.58, 8.36], [-2.6, 5.4, 10.02], [2.61, 9.08, 10.37], [0.0, 11.05, 12.05], [0.0, 7.37, 12.05], [2.6, 11.05, 12.05], [2.6, 9.21, 13.89], [-2.6, 5.53, 13.89], [0.0, 7.37, 15.73], [0.0, 11.05, 15.73], [2.6, 7.37, 15.73], [-2.6, 5.53, 17.57], [2.6, 9.21, 17.57], [0.0, 11.05, 19.42], [0.0, 7.37, 19.42], [2.6, 11.05, 19.42], [2.6, 9.21, 21.26], [-2.6, 5.53, 21.26], [-0.0, 7.41, 23.11], [-0.0, 11.0, 23.08], [2.6, 7.36, 23.07], [-2.6, 5.34, 24.71], [2.59, 9.09, 25.1], [0.03, 10.84, 27.05], [0.03, 7.34, 26.64], [-2.6, 3.85, 26.78], [-2.56, 5.92, 27.91], [-1.68, 9.72, 40.95], [0.34, 9.31, 41.04], [0.35, 9.31, 38.88], [-1.68, 9.72, 38.87], [-1.68, 9.72, 36.8], [0.35, 9.31, 36.8], [0.35, 9.31, 34.72], [-1.68, 9.71, 34.72], [-1.68, 9.72, 32.65], [0.35, 9.32, 32.64], [0.35, 9.28, 30.63], [-1.68, 9.71, 30.62], [0.64, 11.36, 40.95], [2.66, 10.94, 41.04], [2.66, 10.94, 38.88], [0.64, 11.35, 38.87], [0.64, 11.35, 36.8], [2.66, 10.94, 36.8], [2.67, 10.95, 34.72], [0.64, 11.35, 34.72], [0.65, 11.35, 32.63], [2.67, 10.95, 32.61], [2.66, 10.92, 30.54], [0.63, 11.35, 30.52], [-2.26, 5.63, 40.95], [-0.24, 5.21, 41.04], [-0.23, 5.21, 38.88], [-2.26, 5.62, 38.87], [-2.26, 5.62, 36.8], [-0.23, 5.21, 36.8], [-0.24, 5.21, 34.72], [-2.26, 5.62, 34.71], [-2.26, 5.6, 32.62], [-0.24, 5.2, 32.63], [-0.22, 5.23, 30.6], [-2.27, 5.63, 30.55], [0.06, 7.26, 40.95], [2.08, 6.85, 41.04], [2.08, 6.85, 38.88], [0.06, 7.26, 38.87], [0.06, 7.26, 36.8], [2.08, 6.85, 36.8], [2.08, 6.85, 34.73], [0.06, 7.26, 34.72], [0.05, 7.26, 32.67], [2.08, 6.85, 32.67], [2.06, 6.89, 30.73], [0.06, 7.26, 30.68], [2.37, 8.9, 40.95], [4.4, 8.49, 41.04], [4.4, 8.49, 38.88], [2.37, 8.9, 38.87], [2.37, 8.9, 36.8], [4.4, 8.49, 36.8], [4.4, 8.49, 34.72], [2.37, 8.9, 34.72], [2.39, 8.93, 32.64], [4.4, 8.5, 32.62], [4.41, 8.48, 30.55], [2.37, 8.89, 30.61], [-0.52, 3.17, 40.95], [1.5, 2.76, 41.04], [1.5, 2.76, 38.88], [-0.52, 3.17, 38.87], [-0.52, 3.17, 36.8], [1.51, 2.76, 36.8], [1.5, 2.76, 34.72], [-0.52, 3.17, 34.72], [-0.52, 3.16, 32.61], [1.49, 2.77, 32.63], [1.51, 2.75, 30.59], [-0.51, 3.17, 30.51], [1.79, 4.81, 40.95], [-1.39, 11.76, 41.04], [-1.39, 11.76, 38.88], [1.79, 4.8, 38.87], [1.8, 4.8, 36.8], [-1.39, 11.76, 36.8], [-1.39, 11.76, 34.72], [1.79, 4.8, 34.72], [1.78, 4.79, 32.64], [-1.38, 11.76, 32.65], [-1.38, 11.72, 30.67], [1.81, 4.82, 30.58], [4.11, 6.44, 40.95], [0.92, 13.4, 41.04], [0.93, 13.4, 38.88], [4.11, 6.44, 38.87], [4.11, 6.44, 36.8], [0.93, 13.4, 36.8], [0.93, 13.4, 34.72], [4.11, 6.44, 34.72], [4.11, 6.45, 32.65], [0.93, 13.39, 32.63], [0.88, 13.42, 30.63], [4.09, 6.43, 30.62], [-3.99, 8.08, 40.95], [-1.97, 7.67, 41.04], [-1.97, 7.67, 38.88], [-3.99, 8.08, 38.87], [-3.99, 8.08, 36.8], [-1.97, 7.67, 36.8], [-1.97, 7.67, 34.72], [-4.0, 8.08, 34.71], [-4.01, 8.09, 32.63], [-1.98, 7.66, 32.65], [-1.96, 7.69, 30.66], [-3.99, 8.08, 30.61]], "relaxed_positions_A": [[-2.6, 9.46, 6.96], [0.0, 14.51, 8.29], [0.0, 3.57, 8.49], [-2.61, 7.58, 8.36], [2.61, 5.4, 10.02], [-2.6, 9.08, 10.37], [0.0, 3.68, 12.05], [0.0, 0.0, 12.05], [2.6, 3.68, 12.05], [-2.6, 9.21, 13.89], [2.6, 5.53, 13.89], [0.0, 0.0, 15.73], [0.0, 3.68, 15.73], [-2.6, 7.37, 15.73], [2.6, 5.53, 17.57], [-2.6, 9.21, 17.57], [0.0, 3.68, 19.42], [0.0, 0.0, 19.42], [2.6, 3.68, 19.42], [-2.6, 9.21, 21.26], [2.6, 5.53, 21.26], [0.01, 0.02, 23.11], [0.01, 3.61, 23.09], [-2.6, 7.34, 23.11], [2.61, 5.34, 24.74], [-2.59, 9.08, 25.13], [-0.04, 3.4, 27.05], [5.19, 7.3, 26.72], [2.63, 3.82, 26.76], [2.59, 5.78, 28.05], [2.6, 9.46, 6.96], [0.0, 7.15, 8.29], [0.0, 10.94, 8.49], [2.6, 7.58, 8.36], [-2.6, 5.4, 10.02], [2.61, 9.08, 10.37], [0.0, 11.05, 12.05], [0.0, 7.37, 12.05], [2.6, 11.05, 12.05], [2.6, 9.21, 13.89], [-2.6, 5.53, 13.89], [0.0, 7.37, 15.73], [0.0, 11.05, 15.73], [2.6, 7.37, 15.73], [-2.6, 5.53, 17.57], [2.6, 9.21, 17.57], [0.0, 11.05, 19.42], [0.0, 7.37, 19.42], [2.6, 11.05, 19.42], [2.6, 9.21, 21.26], [-2.6, 5.53, 21.26], [0.0, 7.4, 23.1], [0.01, 10.99, 23.09], [2.61, 7.35, 23.1], [-2.58, 5.32, 24.71], [2.62, 9.06, 25.1], [0.06, 10.85, 27.02], [0.06, 7.33, 26.67], [-2.57, 3.85, 26.77], [-2.52, 5.91, 27.94], [-1.69, 9.73, 40.98], [0.33, 9.32, 41.06], [0.33, 9.32, 38.91], [-1.69, 9.73, 38.9], [-1.69, 9.73, 36.82], [0.34, 9.32, 36.82], [0.34, 9.33, 34.74], [-1.69, 9.72, 34.73], [-1.69, 9.72, 32.67], [0.34, 9.34, 32.65], [0.34, 9.29, 30.62], [-1.68, 9.72, 30.62], [0.62, 11.37, 40.98], [2.65, 10.95, 41.06], [2.65, 10.95, 38.91], [0.62, 11.36, 38.9], [0.62, 11.36, 36.82], [2.65, 10.95, 36.82], [2.66, 10.96, 34.73], [0.63, 11.36, 34.73], [0.65, 11.36, 32.63], [2.65, 10.96, 32.6], [2.66, 10.91, 30.48], [0.62, 11.36, 30.5], [-2.27, 5.64, 40.98], [-0.25, 5.22, 41.06], [-0.24, 5.22, 38.91], [-2.27, 5.63, 38.9], [-2.27, 5.63, 36.82], [-0.24, 5.22, 36.82], [-0.25, 5.22, 34.73], [-2.27, 5.63, 34.73], [-2.28, 5.61, 32.6], [-0.24, 5.2, 32.63], [-0.23, 5.25, 30.58], [-2.28, 5.64, 30.56], [0.04, 7.27, 40.98], [2.07, 6.86, 41.06], [2.07, 6.86, 38.91], [0.05, 7.27, 38.9], [0.05, 7.27, 36.82], [2.07, 6.86, 36.82], [2.07, 6.86, 34.74], [0.04, 7.27, 34.73], [0.03, 7.27, 32.68], [2.08, 6.86, 32.68], [2.05, 6.94, 30.71], [0.04, 7.27, 30.68], [2.36, 8.91, 40.98], [4.38, 8.5, 41.06], [4.39, 8.5, 38.91], [2.36, 8.91, 38.9], [2.36, 8.91, 36.82], [4.39, 8.5, 36.82], [4.39, 8.5, 34.73], [2.36, 8.91, 34.73], [2.38, 8.94, 32.66], [4.39, 8.51, 32.62], [4.4, 8.5, 30.52], [2.36, 8.91, 30.59], [-0.53, 3.18, 40.98], [1.49, 2.77, 41.06], [1.49, 2.77, 38.91], [-0.53, 3.18, 38.9], [-0.53, 3.18, 36.82], [1.49, 2.77, 36.82], [1.49, 2.78, 34.73], [-0.53, 3.18, 34.73], [-0.54, 3.18, 32.61], [1.48, 2.78, 32.62], [1.51, 2.75, 30.56], [-0.52, 3.19, 30.49], [1.78, 4.82, 40.98], [-1.41, 11.77, 41.06], [-1.4, 11.77, 38.91], [1.78, 4.81, 38.9], [1.78, 4.82, 36.82], [-1.4, 11.77, 36.82], [-1.4, 11.77, 34.73], [1.78, 4.82, 34.74], [1.78, 4.8, 32.64], [-1.4, 11.77, 32.66], [-1.38, 11.7, 30.65], [1.8, 4.84, 30.56], [4.1, 6.46, 40.98], [0.91, 13.41, 41.06], [0.91, 13.41, 38.91], [4.1, 6.45, 38.9], [4.1, 6.45, 36.82], [0.91, 13.41, 36.82], [0.92, 13.4, 34.73], [4.1, 6.45, 34.73], [4.1, 6.46, 32.64], [0.91, 13.4, 32.63], [0.86, 13.46, 30.57], [4.07, 6.44, 30.6], [-4.01, 8.09, 40.98], [-1.98, 7.68, 41.06], [-1.98, 7.68, 38.91], [-4.01, 8.09, 38.9], [-4.01, 8.09, 36.82], [-1.98, 7.68, 36.82], [-1.99, 7.67, 34.74], [-4.01, 8.09, 34.72], [-4.02, 8.1, 32.64], [-1.99, 7.68, 32.66], [-1.97, 7.72, 30.63], [-4.0, 8.09, 30.61]], "largest_force_eV_per_A": 0.072}, "notes_on_the_results": {"warnings": ["Sr₃BiN's bare levels, and so the dipole, are those of its partly filled plane, and may be far from a real surface's. So may the line-up, where the crystals hardly bond.", "The comparison with measurements had no search of the whole zone, and took every spin–orbit shift from r²SCAN, so it doesn't test how the edges of Sr₃BiN are found here."], "why_null": "Values of other_endings that aren't known to be sound are left out."}, "run_times": ["structure search with the learned potential PET-MAD and D3 (168 atoms): 325 s on 16 vCPUs (AMD EPYC).", "r²SCAN+rVV10 potentials and edges of a bulk crystal in our DFT code (5 atoms): 5 s on 16 vCPUs (AMD EPYC).", "HSE06 band edges of a bulk crystal in our DFT code (5 atoms): 6 s on 16 vCPUs (AMD EPYC).", "r²SCAN+rVV10 relaxation of a slab in our DFT code, 5 runs (60 to 168 atoms): 85 to 421 s each on 16 vCPUs (AMD EPYC).", "r²SCAN+rVV10 single point of a slab in our DFT code, 5 runs (60 to 168 atoms): 58 to 424 s each on 16 vCPUs (AMD EPYC).", "HSE06 band edges of Sr₃BiN, at listed points and over the zone, in our DFT code (5 atoms): 8 s on 16 vCPUs (AMD EPYC).", "HSE06 band edges of Sr₃BiN over the zone, without and with spin–orbit coupling, each started from r²SCAN, in our DFT code (5 atoms): 65 s on 16 vCPUs (Intel Xeon)."]}